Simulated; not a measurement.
{"material": "P-3m1 CaZn₂P₂(0001) on Fm-3m ZrO₂(111)", "family": "junctions of semiconductors and insulators", "design": {"substrate": "ZrO2 Fm-3m", "film": "CaZn2P2", "fit": 1}, "method": "One abrupt interface between two stoichiometric slabs in vacuum, at 0 K, with the film strained to the substrate. Indices are on the axes of each space group's standard setting. Each crystal was relaxed beforehand in r²SCAN+rVV10 in VASP. The learned potential PET-MAD ranked its faces and endings, and with D3 chose the arrangement, and but for magnetic metals and some other magnets set the film's thinning and inner displacements and each slab's far face, which DFT holds as they are. r²SCAN+rVV10 in our DFT code (PAW, 480 eV, dipole correction) relaxed up to 6 Å on each side of the interface, and the same atoms of each slab alone, for up to three pairs of endings. The values are those of the pair with the highest work of separation less the cost of its two cuts, which is the potential's less what the bare slabs gain in DFT. Band edges are those of the unstrained bulk crystals in HSE06, plus any spin–orbit shift from r²SCAN in VASP, lined up by the atoms' potentials in each slab's middle, and followed to the interface along any field there.", "check_against_measurements": {"summary": "The valence offsets were compared with published measurements on 103 pairs, whatever face was measured, and the conduction offsets on 40, many of them derived from measured gaps. They were 0.91 and 0.93 eV off (root mean square). Half of the valence offsets were within 0.38 eV, but 19 missed by over 1 eV, and the worst by 3.9 eV. Sorted afterwards, those with a face that is said to be made neutral by a partly filled plane, or with a warning of a field, did no better than predicting no change, and those with a gap of over 6 eV were about 1.2 eV off. The work and the dipole are unchecked. About a fifth of the library was added after this comparison: most of its magnets, ordered alloys and semimetals, every crystal of over 24 atoms, and those with Pr, Nd or a noble gas.", "properties": {"valence offset": {"bar": "missed, with a mean error in a change of 0.92 eV, against a bar of 0.35 and 1.76 for predicting no change", "least_change_taken_as_resolved": "0.95 eV"}, "conduction offset": {"bar": "missed, with a mean error in a change of 0.70 eV, against a bar of 0.35 and 1.42 for predicting no change", "least_change_taken_as_resolved": "0.95 eV"}}}, "known_limit": "Our DFT code often warns that a k-mesh, which is shifted off Γ, lacks the crystal's symmetry. For 107 bulk crystals with that warning, the HSE06 gaps were within 0.1 eV of VASP's. Its effect on the slabs is untested.", "warnings": ["Nothing tests how far the two crystals would react in time, or whether this interface could be grown. Other faces, endings or oxygen contents can give very different values."], "substrate": {"formula": "ZrO2", "space_group": "Fm-3m", "lattice_lengths_A": [5.081, 5.081, 5.081], "face": "(111)", "cells_in_the_ending": 1, "outer_planes_before_relaxing": "O, Zr at 0.7 Å, O at 1.5 Å, O at 2.9 Å", "on_the_relaxed_bare_face": "each element's outermost atom lies at a depth of 0.0 Å for O and 0.8 Å for Zr", "hse06_gap_eV": 5.0, "r2scan_rvv10_gap_without_spin_orbit_coupling_eV": 3.89, "spin_orbit_coupling_included": true, "bare_ionisation_energy_eV": 7.88, "bare_electron_affinity_eV": 2.89}, "film": {"formula": "CaZn2P2", "space_group": "P-3m1", "lattice_lengths_A": [4.004, 4.004, 6.79], "face": "(0001)", "cells_in_the_ending": 1, "outer_planes_before_relaxing": "Zn, P at 0.7 Å, Ca at 2.5 Å", "on_the_relaxed_bare_face": "each element's outermost atom lies at a depth of 0.0 Å for Zn, 0.3 Å for P and 2.2 Å for Ca", "note": "The lattice lengths are the unstrained crystal's, and the bare levels the strained film's.", "hse06_gap_eV": 1.5, "r2scan_rvv10_gap_without_spin_orbit_coupling_eV": 1.08, "spin_orbit_coupling_included": true, "bare_ionisation_energy_eV": 5.0, "bare_electron_affinity_eV": 3.51}, "fit": "3 cells of CaZn₂P₂(0001) on 4 of ZrO₂(111), with [01-10] along [10-1], in 44.7 Å² and 144 atoms; the film is strained by +3.6% and +3.6% in the plane and −1.9% along its normal", "values": {"valence_offset_eV": 3.69, "conduction_offset_eV": 0.19, "work_of_separation_J_per_m2": 0.56, "shortest_distance_across_A": 2.03, "interface_dipole_eV": 0.81, "alignment": "staggered (type II), with the lower conduction edge in ZrO₂ and the higher valence edge in CaZn₂P₂"}, "standard_errors": {}, "definitions": {"valence_offset_eV": "The film's valence edge less the substrate's.", "conduction_offset_eV": "The film's conduction edge less the substrate's.", "work_of_separation_J_per_m2": "The energy to part the interface into two relaxed slabs, with the film still strained.", "shortest_distance_across_A": "The shortest distance between an atom of the substrate and one of the film.", "interface_dipole_eV": "How far joining raises the film's levels against the substrate's, from where a common vacuum level puts them."}, "search": ["the learned potential PET-MAD, with D3's dispersion, relaxed 32 placings, and has a work of separation of 0.77 J/m² for this one", "ZrO₂ ends, before relaxing and in one cell of its face, in O, Zr at 0.7 Å, O at 1.5 Å, O at 2.9 Å", "CaZn₂P₂ ends, before relaxing and in one cell of its face, in Zn, P at 0.7 Å, Ca at 2.5 Å"], "other_endings": [], "bonding": "shortest distance across 2.03 Å (Zn–O, the film's atom first); contacts within 1.17 times their covalent radii and 0.7 Å of both atoms' shortest: Zn–O 2.2 per nm² at 2.03 Å", "structure": {"cell_A": [[7.185, 0.0, 0.0], [-3.593, 6.223, 0.0], [0.0, 0.0, 60.48]], "symbols": "O Zr O O Zr O O Zr O O Zr O O Zr O O Zr O O Zr O O Zr O O Zr O O Zr O O Zr O O Zr O O Zr O O Zr O O Zr O O Zr O O Zr O O Zr O O Zr O O Zr O O Zr O O Zr O O Zr O O Zr O O Zr O O Zr O O Zr O O Zr O Zn P Ca P Zn Zn P Ca P Zn Zn P Ca P Zn Zn P Ca P Zn Zn P Ca P Zn Zn P Ca P Zn Zn P Ca P Zn Zn P Ca P Zn Zn P Ca P Zn Zn P Ca P Zn Zn P Ca P Zn Zn P Ca P Zn", "substrate_atoms": 84, "positions_from_the_learned_potential_A": [[0.0, 2.07, 7.3], [3.59, 6.21, 8.09], [1.8, 1.04, 8.83], [3.59, 6.22, 10.24], [1.79, 1.03, 10.98], [0.0, 2.07, 11.71], [1.8, 1.04, 13.18], [0.0, 2.07, 13.92], [-0.0, 0.0, 14.65], [0.0, 2.07, 16.12], [-0.0, 0.0, 16.85], [1.8, 1.04, 17.58], [-0.0, 0.0, 19.05], [1.8, 1.04, 19.78], [0.0, 2.07, 20.52], [1.77, 1.04, 22.08], [-0.02, 2.06, 22.71], [3.48, 6.16, 23.45], [0.34, 1.93, 24.84], [0.01, 0.03, 25.62], [1.76, 0.45, 26.77], [-1.79, 5.19, 7.3], [5.39, 3.1, 8.09], [0.0, 4.15, 8.83], [5.39, 3.11, 10.24], [-0.0, 4.15, 10.98], [-1.8, 5.18, 11.71], [-0.0, 4.15, 13.18], [-1.8, 5.19, 13.92], [5.39, 3.11, 14.65], [-1.8, 5.19, 16.12], [-1.8, 3.11, 16.85], [-0.0, 4.15, 17.58], [-1.8, 3.11, 19.05], [-0.0, 4.15, 19.78], [-1.8, 5.19, 20.52], [-0.08, 4.09, 22.03], [-1.82, 5.18, 22.66], [5.36, 2.99, 23.64], [-1.8, 5.26, 24.76], [5.31, 3.14, 25.71], [-0.1, 4.05, 26.3], [3.6, 2.07, 7.3], [-0.0, 6.21, 8.09], [5.39, 1.04, 8.83], [0.0, 6.22, 10.24], [5.38, 1.03, 10.98], [3.59, 2.07, 11.71], [5.39, 1.04, 13.18], [3.59, 2.07, 13.92], [3.59, 0.0, 14.65], [3.59, 2.07, 16.12], [3.59, 0.0, 16.85], [5.39, 1.04, 17.58], [3.59, 0.0, 19.05], [5.39, 1.04, 19.78], [3.59, 2.07, 20.52], [5.4, 1.11, 21.96], [3.59, 2.07, 22.72], [0.07, 6.22, 23.41], [3.38, 1.94, 25.03], [-0.16, 6.16, 25.62], [5.62, 1.3, 26.55], [1.8, 5.19, 7.3], [1.79, 3.1, 8.09], [3.59, 4.15, 8.83], [1.8, 3.11, 10.24], [3.59, 4.15, 10.98], [1.8, 5.18, 11.71], [3.59, 4.15, 13.18], [1.8, 5.19, 13.92], [1.8, 3.11, 14.65], [1.8, 5.19, 16.12], [1.8, 3.11, 16.85], [3.59, 4.15, 17.58], [1.8, 3.11, 19.05], [3.59, 4.15, 19.78], [1.8, 5.19, 20.52], [3.68, 4.11, 21.97], [1.78, 5.23, 22.67], [1.87, 3.28, 23.45], [1.73, 5.3, 25.06], [1.76, 3.3, 25.54], [3.59, 4.15, 26.29], [4.47, 3.96, 53.18], [5.67, 1.88, 52.87], [-0.31, 3.96, 51.0], [4.47, 3.96, 49.26], [5.67, 1.88, 48.6], [4.47, 3.96, 46.78], [5.67, 1.88, 46.12], [-0.32, 3.96, 44.36], [4.47, 3.96, 42.61], [5.67, 1.88, 41.94], [4.47, 3.96, 40.13], [5.67, 1.88, 39.46], [-0.32, 3.96, 37.7], [4.47, 3.96, 35.95], [5.67, 1.88, 35.28], [4.47, 3.96, 33.47], [5.67, 1.88, 32.83], [-0.36, 3.96, 31.03], [4.5, 3.92, 29.28], [5.7, 1.76, 28.64], [0.88, 6.03, 53.18], [2.07, 3.95, 52.87], [3.28, 6.03, 51.0], [0.88, 6.03, 49.26], [2.08, 3.96, 48.6], [0.88, 6.03, 46.78], [2.08, 3.96, 46.12], [3.28, 6.03, 44.36], [0.88, 6.03, 42.61], [2.08, 3.96, 41.94], [0.88, 6.03, 40.13], [2.08, 3.96, 39.46], [3.28, 6.03, 37.7], [0.88, 6.03, 35.95], [2.08, 3.96, 35.28], [0.88, 6.03, 33.47], [2.08, 3.96, 32.82], [3.29, 6.06, 31.03], [0.85, 5.99, 29.24], [2.1, 3.96, 28.98], [0.88, 1.88, 53.18], [-1.52, 6.03, 52.87], [3.28, 1.89, 51.0], [0.88, 1.88, 49.26], [-1.51, 6.03, 48.6], [0.88, 1.88, 46.78], [-1.51, 6.03, 46.12], [3.28, 1.88, 44.36], [0.88, 1.88, 42.61], [-1.51, 6.03, 41.94], [0.88, 1.88, 40.13], [-1.51, 6.03, 39.46], [3.28, 1.88, 37.7], [0.88, 1.88, 35.95], [-1.51, 6.03, 35.28], [0.88, 1.88, 33.47], [-1.52, 6.03, 32.82], [3.3, 1.85, 31.01], [0.86, 1.94, 29.37], [-1.6, 6.08, 28.69]], "relaxed_positions_A": [[0.0, 2.07, 7.3], [3.59, 6.21, 8.09], [1.8, 1.04, 8.83], [3.59, 6.22, 10.24], [1.79, 1.03, 10.98], [0.0, 2.07, 11.71], [1.8, 1.04, 13.18], [0.0, 2.07, 13.92], [0.0, 0.0, 14.65], [0.0, 2.07, 16.12], [0.0, 0.0, 16.85], [1.8, 1.04, 17.58], [0.0, 0.0, 19.05], [1.8, 1.04, 19.78], [0.0, 2.07, 20.52], [1.77, 1.04, 22.06], [-0.01, 2.06, 22.74], [3.47, 6.16, 23.44], [0.34, 1.92, 24.84], [0.01, 0.02, 25.62], [1.75, 0.43, 26.77], [-1.79, 5.19, 7.3], [5.39, 3.1, 8.09], [0.0, 4.15, 8.83], [5.39, 3.11, 10.24], [-0.0, 4.15, 10.98], [-1.8, 5.18, 11.71], [0.0, 4.15, 13.18], [-1.8, 5.19, 13.92], [5.39, 3.11, 14.65], [-1.8, 5.19, 16.12], [-1.8, 3.11, 16.85], [0.0, 4.15, 17.58], [-1.8, 3.11, 19.05], [0.0, 4.15, 19.78], [-1.8, 5.19, 20.52], [-0.09, 4.09, 22.01], [-1.82, 5.18, 22.7], [5.36, 2.99, 23.65], [-1.78, 5.28, 24.76], [5.31, 3.14, 25.73], [-0.11, 4.05, 26.3], [3.6, 2.07, 7.3], [-0.0, 6.21, 8.09], [5.39, 1.04, 8.83], [0.0, 6.22, 10.24], [5.38, 1.03, 10.98], [3.59, 2.07, 11.71], [5.39, 1.04, 13.18], [3.59, 2.07, 13.92], [3.59, 0.0, 14.65], [3.59, 2.07, 16.12], [3.59, 0.0, 16.85], [5.39, 1.04, 17.58], [3.59, 0.0, 19.05], [5.39, 1.04, 19.78], [3.59, 2.07, 20.52], [5.4, 1.12, 21.95], [3.59, 2.06, 22.77], [0.07, 6.23, 23.39], [3.34, 1.93, 25.0], [-0.13, 6.18, 25.69], [5.55, 1.25, 26.45], [1.8, 5.19, 7.3], [1.79, 3.1, 8.09], [3.59, 4.15, 8.83], [1.8, 3.11, 10.24], [3.59, 4.15, 10.98], [1.8, 5.18, 11.71], [3.59, 4.15, 13.18], [1.8, 5.19, 13.92], [1.8, 3.11, 14.65], [1.8, 5.19, 16.12], [1.8, 3.11, 16.85], [3.59, 4.15, 17.58], [1.8, 3.11, 19.05], [3.59, 4.15, 19.78], [1.8, 5.19, 20.52], [3.69, 4.11, 21.96], [1.77, 5.24, 22.7], [1.85, 3.27, 23.43], [1.72, 5.28, 25.02], [1.75, 3.3, 25.55], [3.58, 4.15, 26.25], [4.47, 3.96, 53.17], [5.67, 1.88, 52.86], [-0.31, 3.96, 50.98], [4.48, 3.96, 49.25], [5.68, 1.89, 48.59], [4.48, 3.96, 46.77], [5.68, 1.89, 46.1], [-0.31, 3.96, 44.35], [4.48, 3.96, 42.6], [5.68, 1.89, 41.93], [4.48, 3.96, 40.11], [5.68, 1.89, 39.44], [-0.31, 3.96, 37.69], [4.48, 3.96, 35.94], [5.68, 1.89, 35.27], [4.48, 3.96, 33.45], [5.67, 1.88, 32.79], [-0.36, 3.97, 31.05], [4.51, 3.91, 29.21], [5.68, 1.79, 28.7], [0.88, 6.03, 53.17], [2.08, 3.96, 52.86], [3.28, 6.04, 50.98], [0.89, 6.03, 49.25], [2.08, 3.96, 48.59], [0.88, 6.04, 46.77], [2.08, 3.96, 46.1], [3.28, 6.04, 44.35], [0.88, 6.04, 42.6], [2.08, 3.96, 41.93], [0.88, 6.04, 40.11], [2.08, 3.96, 39.44], [3.28, 6.04, 37.69], [0.88, 6.04, 35.94], [2.08, 3.96, 35.27], [0.88, 6.04, 33.45], [2.08, 3.96, 32.77], [3.3, 6.05, 31.03], [0.85, 5.99, 29.11], [2.11, 3.96, 28.95], [0.88, 1.89, 53.17], [-1.51, 6.03, 52.86], [3.28, 1.89, 50.98], [0.89, 1.89, 49.25], [-1.51, 6.03, 48.59], [0.88, 1.89, 46.77], [-1.51, 6.04, 46.1], [3.28, 1.89, 44.35], [0.88, 1.89, 42.6], [-1.51, 6.03, 41.93], [0.88, 1.89, 40.11], [-1.51, 6.04, 39.44], [3.28, 1.89, 37.69], [0.88, 1.89, 35.94], [-1.51, 6.03, 35.27], [0.88, 1.89, 33.45], [-1.51, 6.04, 32.78], [3.29, 1.85, 31.02], [0.86, 1.96, 29.29], [-1.6, 6.08, 28.7]], "largest_force_eV_per_A": 0.031}, "notes_on_the_results": {"warnings": ["In the slab of CaZn₂P₂, the elements' potentials have shifted from the bulk's by amounts that differ by 0.25 eV, and their mean places its edges."]}, "run_times": ["structure search with the learned potential PET-MAD and D3 (144 atoms): 510 s on 16 vCPUs (AMD EPYC).", "r²SCAN+rVV10 potentials and edges of a bulk crystal in our DFT code, 2 runs (3 to 5 atoms): 3 to 6 s each on 16 vCPUs (AMD EPYC).", "HSE06 band edges of a bulk crystal in our DFT code, 2 runs (3 to 5 atoms): 7 to 8 s each on 16 vCPUs (AMD EPYC, Intel Xeon).", "r²SCAN+rVV10 relaxation of a slab in our DFT code, 3 runs (60 to 144 atoms): 123 to 1,117 s each on 16 vCPUs (AMD EPYC, Intel Xeon).", "r²SCAN+rVV10 single point of a slab in our DFT code, 3 runs (60 to 144 atoms): 68 to 290 s each on 16 vCPUs (Intel Xeon)."]}